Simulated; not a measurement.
{"film": "amorphous In–Ga–Zn oxide (In:Ga:Zn = 10:1:1)", "defect": "one added F", "series": "Added F atoms in amorphous In–Ga–Zn oxide (In:Ga:Zn = 10:1:1), from site to site", "method": "Plane-wave PAW DFT in our DFT code, at the one k-point (¼, ¼, ¼) and at the film's own fixed lattice. r²SCAN found the structures, with the middle of a smooth cutoff at 330 eV in the searches and then at 540 eV. HSE06, DD-PBE0 and HISS are single points at those structures, at 510 eV. DD-PBE0 has 1/ε∞ = 0.25 of exact exchange, by the film's calculated ε∞, and HISS is a double range-separated hybrid. An even number of electrons was relaxed without spin, and then tested for a lower magnetic state in r²SCAN, but not in the hybrids. \"HSE06, relaxed\" is no single point, but has each structure converged again in HSE06. At each charge DFT relaxed starting structures about the site. Where a first round of those gave a form of the wanted sort, with an even number of electrons, a learned potential proposed more. The lowest form of that sort was taken, which needn't be the lowest in the cell. Where hops were searched, it then settled, step by step, into any lower minimum that it reaches with its charge kept, either over less than 0.2 eV or, if that minimum is no hop away, by a way no higher than its lowest hop. The film wasn't annealed about it. Only the ion F⁻ was searched, between the film's atoms or in the place of an O that it pushes out. The first starts lay within about 3.5 Å of the chosen O, and were followed wherever they relaxed to. A hop moves the defect by over 1.5 Å, or changes which anions are bonded to each other. It keeps its charge all the way, and in r²SCAN has a barrier back of at least 0.15 eV. Ways on which the charge leaves for a band weren't aimed at, and don't count. A move of under 2.5 Å counts only if the ion both loses a metal and gains one. Changing places with an O was hardly searched. A hop may only cross the void that it's in, and leaving that can take several times as much, so the lowest doesn't show how mobile it is. A hop's barrier is r²SCAN's highest saddle over the start, with no zero-point energy or correction for images. Where it has several, those within 0.1 eV of that one were tested too, and some lower ones, as where its prefactor is large. Its rate adds the waiting time over any of them that lengthens the wait by a quarter or more in some method. An untested one may still be the slowest. A rate is along that one way, and counts no time in any minimum but the start. A hop's end may fall further. A single hop may be undone, so these aren't the activation energies of diffusion. Climbing-image nudged elastic bands (NEBs) ran towards the likeliest neighbouring minima. A saddle was sought at each hump, and any that converged was relaxed down both sides, until saddles, or NEBs with no hump, joined the two ends, or a few rounds had run. The lowest hops found are given, with each sort of end in turn. Rates are from harmonic transition-state theory with quantum modes and no thermal expansion, times Skodje and Truhlar's tunnelling factor for a parabolic barrier. A prefactor is one saddle's rate divided by exp(−barrier/kT), so it includes the zero-point energy, which the barrier leaves out. Every method's rate has r²SCAN's prefactor, in which any other mode within 15 cm⁻¹ of zero counts as 15. The modes are the whole cell's, at the lower cutoff. Structures and charges are r²SCAN's. A way that was still unjoined after a few rounds of NEBs was dropped, unless those put it under every joined hop, in which case more were run. In, Ga and Zn count as bonded to O, F or N within 2.65, 2.35 and 2.5 Å, and to Cl within 0.35 more. Two anions are bonded within 2.1 Å, or 2.3 with Cl. A metal's count of O leaves out an added O₂. Its bond to O is broken or made if it passes that length by 0.15 Å on both sides.", "film's_making": "The film is modelled by 7 cubic, periodic and stoichiometric cells of 177 atoms, with no surface and no hydrogen of their own. A learned potential cooled each from a melt, at 30 K/ps from 1,900 to 700 K, at no pressure. Most compositions were cooled more slowly, but those like this one then tend to crystallise. 1 more of this film's cells was dropped for beginning to crystallise. r²SCAN relaxed the cells to zero pressure, though a cube keeps a shear stress of about 1 GPa, and aged them: it put a vacancy (neutral, and +2) or a proton at each O, or a hydride beside each metal atom, relaxed, undid that and relaxed again, and kept any form that was over 0.04 eV lower with no O–O or metal–metal bond. A wider search can still find lower ones. A sputtered or ALD film isn't made so, and its structure may differ.", "known_errors": "At 14 sites of seven such defects in two compositions, r²SCAN's search was repeated with about twice the starts and paths. Two, of F and Cl in an O's place, found lower starts and hadn't ended. Of the others' 14 lowest barriers, eight stayed within 0.05 eV, and six fell, by 3 to 23%, so a lower hop is often missed. Converged again in cells four times as large, in r²SCAN at the lower cutoff, 13 barriers moved by 0.06 eV (root mean square; 4% of their mean), and one of them by about 20%. Another, which moves 26 atoms, didn't converge there. At the same structures, 94 r²SCAN barriers, none of them O₂'s, differed in VASP by 0.05 eV (root mean square; 4% of their mean), and the oxide ion's by 9%. Against the RPA at the same structures, 131 barriers of F, Cl, N₂ and the oxide ion differed by 8% in r²SCAN, 4% in HSE06, 5% in DD-PBE0 and 14% in HISS (root mean squares, over their mean of 1.3 eV). These defects' prefactors weren't tested, and nor was the harmonic approximation.", "lab_check": "We know of no measured barrier or rate that is surely this defect's, so these values are unchecked.", "cell": {"atoms": "In60 Ga6 Zn6 O105", "side_Å": 13.24, "film's_density_g/cm³": 6.57}, "site": "cell 3, site 150, an O that was chosen at random, apart from its cell's others", "charges": [{"charge": "−1", "start": {"it_is": "a fluoride ion", "its_anions": [{"atom": "F", "its_metals_(and_how_many_O_each_has)": "In at 2.19 Å (4 O), In at 2.28 Å (5 O), In at 2.32 Å (4 O)", "Bader_charge_e": -0.81}]}, "search": "21 relaxations at neighbouring places, 21 NEBs and 23 saddles, some of which may be the same", "hops": [{"hop": "F moves to another place", "its_move_Å": 3.49, "its_metals": {"kept": "In", "lost": "In2", "gained": "In"}, "saddles_on_the_way": 1, "film's_change": {"furthest_move": "F by 3.49 Å", "move_over_0.5_Å": "1 F, 3 O and 1 Zn", "bonds_broken": "3 In–O and 1 Zn–O", "bonds_made": "2 In–O and 1 Zn–O"}, "saddle": {"its_unstable_mode_moves_most": "F", "its_anions": [{"atom": "F", "its_metals_(and_how_many_O_each_has)": "In at 2.07 Å (4 O), In at 2.10 Å (4 O), Zn at 2.31 Å (4 O)", "Bader_charge_e": -0.8}], "imaginary_wavenumber_cm⁻¹": 82}, "end": {"it_is": "a fluoride ion", "its_anions": [{"atom": "F", "its_metals_(and_how_many_O_each_has)": "In at 2.15 Å (5 O), In at 2.16 Å (4 O)", "Bader_charge_e": -0.81}]}, "end_over_the_start_eV": {"r²SCAN": 0.51, "HSE06": 0.38, "DD-PBE0": 0.38, "HISS": 0.31, "HSE06, relaxed": 0.37}, "barrier_eV": {"r²SCAN": 0.83, "HSE06": 0.83, "DD-PBE0": 0.84, "HISS": 0.88, "HSE06, relaxed": 0.8}, "barrier's_range_across_methods": {"eV": 0.08, "percent_of_their_mean": 10}, "zero-point_change_eV": 0.0, "rates": {"100 °C": {"prefactor_THz": 6.2, "log10_of_the_rate_per_second": {"r²SCAN": 1.5, "HSE06": 1.5, "DD-PBE0": 1.5, "HISS": 0.9, "HSE06, relaxed": 2.0}, "range_in_decades": 1.1}, "250 °C": {"prefactor_THz": 6.3, "log10_of_the_rate_per_second": {"r²SCAN": 4.8, "HSE06": 4.8, "DD-PBE0": 4.7, "HISS": 4.3, "HSE06, relaxed": 5.1}, "range_in_decades": 0.8}, "400 °C": {"prefactor_THz": 6.3, "log10_of_the_rate_per_second": {"r²SCAN": 6.6, "HSE06": 6.6, "DD-PBE0": 6.5, "HISS": 6.2, "HSE06, relaxed": 6.8}, "range_in_decades": 0.6}}}, {"hop": "F moves to another place", "its_move_Å": 5.02, "its_metals": {"kept": "none", "lost": "In3", "gained": "In3"}, "saddles_on_the_way": 2, "film's_change": {"furthest_move": "F by 5.02 Å", "move_over_0.5_Å": "1 F and 5 O", "bonds_broken": "4 In–O", "bonds_made": "4 In–O"}, "saddle": {"its_unstable_mode_moves_most": "F", "its_anions": [{"atom": "F", "its_metals_(and_how_many_O_each_has)": "Zn at 1.94 Å (4 O), In at 2.09 Å (4 O), In at 2.52 Å (6 O)", "Bader_charge_e": -0.79}], "atoms_within_3.5_Å_of_the_moving_F_xyz": "F 0.00 0.00 0.00; Zn 1.66 -0.52 0.87; In 0.38 1.37 -1.53; O -1.28 -1.27 1.57; O -1.61 0.45 -1.85; O 2.21 0.41 -1.14; In -2.51 -0.18 0.16; O -1.93 1.45 1.37; O 1.69 2.14 0.86; In -0.76 0.36 2.77; O 1.31 -0.15 2.83; O 1.93 -2.46 0.41; O -0.37 3.23 -0.96; O 0.56 -2.00 -2.68; In -1.43 -1.40 -2.81; O -2.58 -2.19 -0.88", "imaginary_wavenumber_cm⁻¹": 80}, "end": {"it_is": "a fluoride ion", "its_anions": [{"atom": "F", "its_metals_(and_how_many_O_each_has)": "In at 2.16 Å (4 O), In at 2.20 Å (5 O), In at 2.64 Å (6 O)", "Bader_charge_e": -0.81}]}, "end_over_the_start_eV": {"r²SCAN": 0.42, "HSE06": 0.5, "DD-PBE0": 0.5, "HISS": 0.66}, "barrier_eV": {"r²SCAN": 1.04, "HSE06": 1.08, "DD-PBE0": 1.08, "HSE06, relaxed": 1.08}, "barrier's_range_across_methods": {"eV": 0.14, "percent_of_their_mean": 13}, "zero-point_change_eV": -0.03, "other_saddles_that_slow_it": [{"over_r²SCAN's_highest_eV": {"r²SCAN": -0.02, "HSE06": 0.05, "DD-PBE0": 0.05, "HISS": 0.14}, "imaginary_wavenumber_cm⁻¹": 80, "zero-point_change_eV": -0.07, "prefactor_THz": {"100 °C": 740.0, "250 °C": 610.0, "400 °C": 560.0}}], "rates": {"100 °C": {"prefactor_THz": 11.0, "log10_of_the_rate_per_second": {"r²SCAN": -1.0, "HSE06": -1.6, "DD-PBE0": -1.6, "HISS": -3.2, "HSE06, relaxed": -1.6}, "range_in_decades": 2.2}, "250 °C": {"prefactor_THz": 10.0, "log10_of_the_rate_per_second": {"r²SCAN": 3.0, "HSE06": 2.5, "DD-PBE0": 2.5, "HISS": 1.5, "HSE06, relaxed": 2.6}, "range_in_decades": 1.5}, "400 °C": {"prefactor_THz": 9.9, "log10_of_the_rate_per_second": {"r²SCAN": 5.2, "HSE06": 4.9, "DD-PBE0": 4.9, "HISS": 4.1, "HSE06, relaxed": 4.9}, "range_in_decades": 1.1}}, "notes": ["At the end, relaxing in HSE06 led to another structure, with a move of 0.5 Å, so that has no value.", "Its rates count the other saddle given too, while the barrier and the prefactor beside them are those of r²SCAN's highest alone. A height over it is from single points at both saddles, as the search left them, with spin tested only at a narrow gap. Relaxed HSE06 takes HSE06's."]}], "barriers_of_the_other_hops_that_were_found,_in_r²SCAN_at_the_lower_cutoff_eV": [1.21, 1.35, 1.66, 1.95], "notes": ["r²SCAN's search also met a minimum 0.25 eV under the start, with the defect 2.5 Å away and 10 of the atoms moved by over 0.5 Å."]}], "note_on_the_runs": "A run of rough relaxations has up to four, with the time of all and the steps of the longest.", "run_times": ["rough r²SCAN relaxations of a search, in our DFT code, 6 runs (178 atoms): 456 to 1,759 s each on 4 vCPUs (AMD EPYC, Intel Xeon).", "rough r²SCAN bands, with their saddles and descents, in our DFT code, 21 runs (178 atoms): 221 to 8,907 s each on 4 vCPUs (AMD EPYC, Intel Xeon).", "r²SCAN saddle search and single point, in our DFT code, 2 runs (178 atoms): 234 to 424 s each on 8 vCPUs (AMD EPYC, Intel Xeon).", "single points in HSE06, DD-PBE0, HISS, with the search for lower states, in our DFT code, 4 runs (178 atoms): 41 to 46 s each on one H100.", "HSE06 saddle search and single point, in our DFT code, 2 runs (178 atoms): 34 to 38 s each on one H100.", "r²SCAN relaxation and single point, in our DFT code, 2 runs (178 atoms): 196 to 517 s each on 8 vCPUs (AMD EPYC, Intel Xeon).", "HSE06 relaxation and single point, in our DFT code, 2 runs (178 atoms): 24 to 33 s each on one H100.", "the whole cell's rough r²SCAN force constants, by finite differences, in our DFT code, 4 runs (178 atoms): 231 to 253 s each on one H100.", "single points in r²SCAN, HSE06, DD-PBE0, HISS, with the search for lower states, in our DFT code, 2 runs (178 atoms): 42 to 64 s each on one H100."]}